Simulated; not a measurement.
{"series": "Adsorption of RuCp2 on fluorinated crystalline oxides, beyond DFT", "what_changes": "the oxide", "about": "These values are gathered from the members' own records, and the series may have further members that aren't given here. A pair of members is compared in the methods that have both. The methods disagree on it if two put it in opposite orders, each by more than any stated margin, and it's otherwise too close to tell if one is within that margin. Signs are counted likewise. A percentage is null where the mean size is within the margin. Agreement between methods doesn't show that they're right.", "quantities": [{"quantity": "adsorption energy, in eV", "methods_and_checks": ["Plane-wave PAW DFT, with one adsorbate in a periodic slab's cell. A learned potential proposed the poses, r²SCAN+rVV10 relaxed the best, and the other functionals took its lowest structure, which they relaxed again on metals and left as it was elsewhere, so another form may be lower in them. Each value is for the lowest structure found in which the adsorbate stays whole, counted from the clean slab and the free adsorbate, and is negative for binding. A member that reacted in every start, or in effect in its lowest structure, is missing. Reactions weren't searched for and no barrier was calculated, so a member with no remark on a lower product may be only metastable too. Members can also differ in their cell, as each one's coverage shows, and unlike surfaces in their slab's thickness and in how fully they're ended. The methods beyond DFT are single points on r²SCAN+rVV10's structures. The RPA takes the whole slab and PBEsol's orbitals, and rSE adds renormalised single excitations. A CCSD(T)-corrected value is RPA+rSE's on the slab, or failing that r²SCAN+rVV10's, plus CCSD(T)'s difference from it on a capped cluster."], "members": [{"member": "fluorinated α-Al₂O₃(0001), with 15.3 bridging F per nm²", "note": "0.7 per nm²; no bond to the surface; in r²SCAN+rVV10 its class is unchecked against measurements; in RPA+rSE its class is unchecked against measurements", "RPA+rSE": -0.36, "RPA": -0.29, "r²SCAN+rVV10": -0.42, "rev-vdW-DF2": -0.35, "RPBE-D3": -0.44, "HSE06-D3": -0.54, "ωB97M-V": -0.48}, {"member": "α-cristobalite SiO₂(101) with 4.9 F per nm²", "note": "0.6 per nm²; no bond to the surface; in r²SCAN+rVV10 its class is unchecked against measurements; in CCSD(T) its class is unchecked against measurements; a value beyond DFT has a doubt", "CCSD(T)-corrected": -0.37, "RPA+rSE": -0.41, "RPA": -0.3, "r²SCAN+rVV10": -0.47, "rev-vdW-DF2": -0.37, "RPBE-D3": -0.41, "HSE06-D3": -0.49, "ωB97M-V": -0.5}, {"member": "fluorinated monoclinic HfO₂(-111), with 18.3 F per nm²", "note": "0.8 per nm²; no bond to the surface; counted from a metastable form of the clean slab; in r²SCAN+rVV10 its class is unchecked against measurements; in RPA+rSE its class is unchecked against measurements", "RPA+rSE": -0.58, "RPA": -0.48, "r²SCAN+rVV10": -0.63, "rev-vdW-DF2": -0.45, "RPBE-D3": -0.46, "HSE06-D3": -0.68, "ωB97M-V": -0.67}], "agreement": {"margin": 0.05, "all methods": {"on_each_member's_sign": {"agree": 3, "disagree": 0}, "on_each_pair's_order": {"agree": 0, "disagree": 0, "too_close_to_tell": 3}}, "RPA against RPA+rSE": {"on_each_member's_sign": {"agree": 3, "disagree": 0}, "on_each_pair's_order": {"agree": 2, "disagree": 0, "too_close_to_tell": 1}, "mean_difference": 0.0933, "mean_absolute_difference_as_percent_of_the_mean_size": 20.7, "mean_absolute_difference_in_changes_between_members_as_percent_of_their_mean_size": 18.2}, "r²SCAN+rVV10 against RPA+rSE": {"on_each_member's_sign": {"agree": 3, "disagree": 0}, "on_each_pair's_order": {"agree": 2, "disagree": 0, "too_close_to_tell": 1}, "mean_difference": -0.0567, "mean_absolute_difference_as_percent_of_the_mean_size": 12.6, "mean_absolute_difference_in_changes_between_members_as_percent_of_their_mean_size": 4.5}, "rev-vdW-DF2 against RPA+rSE": {"on_each_member's_sign": {"agree": 3, "disagree": 0}, "on_each_pair's_order": {"agree": 2, "disagree": 0, "too_close_to_tell": 1}, "mean_difference": 0.06, "mean_absolute_difference_as_percent_of_the_mean_size": 13.3, "mean_absolute_difference_in_changes_between_members_as_percent_of_their_mean_size": 54.5}, "RPBE-D3 against RPA+rSE": {"on_each_member's_sign": {"agree": 3, "disagree": 0}, "on_each_pair's_order": {"agree": 0, "disagree": 0, "too_close_to_tell": 3}, "mean_difference": 0.0133, "mean_absolute_difference_as_percent_of_the_mean_size": 14.8, "mean_absolute_difference_in_changes_between_members_as_percent_of_their_mean_size": 90.9}, "HSE06-D3 against RPA+rSE": {"on_each_member's_sign": {"agree": 3, "disagree": 0}, "on_each_pair's_order": {"agree": 2, "disagree": 0, "too_close_to_tell": 1}, "mean_difference": -0.12, "mean_absolute_difference_as_percent_of_the_mean_size": 26.7, "mean_absolute_difference_in_changes_between_members_as_percent_of_their_mean_size": 45.5}, "ωB97M-V against RPA+rSE": {"on_each_member's_sign": {"agree": 3, "disagree": 0}, "on_each_pair's_order": {"agree": 2, "disagree": 0, "too_close_to_tell": 1}, "mean_difference": -0.1, "mean_absolute_difference_as_percent_of_the_mean_size": 22.2, "mean_absolute_difference_in_changes_between_members_as_percent_of_their_mean_size": 13.6}}}]}